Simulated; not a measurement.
{"material": "Pm-3n V₃Si(100) on Fm-3m Cs₂TeCl₆(100)", "family": "metals on semiconductors and insulators", "design": {"substrate": "Cs2TeCl6", "film": "V3Si", "fit": 1}, "method": "One abrupt interface between two stoichiometric slabs in vacuum, at 0 K, with the film strained to the substrate. Indices are on the axes of each space group's standard setting. Each crystal was relaxed beforehand in r²SCAN+rVV10 in VASP. The learned potential PET-MAD ranked its faces and endings, and with D3 chose the arrangement, and but for magnetic metals and some other magnets set the film's thinning and inner displacements and each slab's far face, which DFT holds as they are. r²SCAN+rVV10 in our DFT code (PAW, 480 eV, dipole correction) relaxed up to 6 Å on each side of the interface, and the same atoms of each slab alone, for up to three pairs of endings. The values are those of the pair with the highest work of separation less the cost of its two cuts, which is the potential's less what the bare slabs gain in DFT. Band edges are those of the unstrained bulk crystals in HSE06, plus any spin–orbit shift from r²SCAN in VASP, lined up by the atoms' potentials in each slab's middle, and followed to the interface along any field there.", "check_against_measurements": {"summary": "The barriers were compared with published measurements on 249 pairs, whatever face was measured and with a pair's two barriers related by its measured gap, and were 0.45 eV off for electrons and 0.53 for holes (root mean square), with the largest misses on wide gaps. Their differences between two substrates under one metal beat predicting none, though for electrons only narrowly without the gaps of over 5 eV, but those between two metals on one substrate didn't: they were 0.44 eV off against 0.38, though 70% of those measured at 0.2 eV or more had the right sign. The works were compared with those of 62 pairs, mostly from liquid drops on ceramics or glass and then raised by 28% (the median by which the solid metals' calculated surface energies exceed their liquids' measured surface tensions), and were 0.76 J/m² too high on average, most of all on nitrides, SiC and diamond, and their differences were worse than predicting none (1.04 against 0.54 J/m²). The dipole is unchecked. Where two metals' barriers were calculated to differ by 0.65 eV or more, the measured difference was typically a third of that, so a ranking of metals is the calculation's, and may not hold in real contacts. The 25 electron barriers that were calculated at 0.6 eV or less, with 1.5 eV or more for holes, were 0.5 eV too low on average. About a fifth of the library was added after this comparison: most of its magnets, ordered alloys and semimetals, every crystal of over 24 atoms, and those with Pr, Nd or a noble gas. Eleven electron barriers with those metals, seven of them Cr's, were then 0.77 eV off, or 0.43 without Cr on BN, which was 2.2 eV too low. Three more were stopped unfinished.", "properties": {"electron barrier": {"bar": "missed, with an error in a change of substrate of 0.63 eV, against a bar of 0.40 and 1.31 for predicting no change", "least_change_taken_as_resolved": "0.65 eV"}, "hole barrier": {"bar": "missed, with an error in a change of substrate of 0.80 eV, against a bar of 0.40 and 1.71 for predicting no change", "least_change_taken_as_resolved": "0.8 eV"}}, "failed": {"a barrier's change between two metals on one substrate": "an error of 0.44 eV, against a bar of 0.40 and 0.38 for predicting no change", "work of separation": "an error in a change of 1.04 J/m², against a bar of 0.45 and 0.54 for predicting no change"}}, "known_limit": "Against measurements of liquid metals on crystals with a gap, this method's works of separation did worse than predicting no change. They are those of ideal, clean faces, and can be many times the measured ones, above all on diamond, SiC and nitrides. Our DFT code often warns that a k-mesh, which is shifted off Γ, lacks the crystal's symmetry. For 107 bulk crystals with that warning, the HSE06 gaps were within 0.1 eV of VASP's. Its effect on the slabs is untested.", "warnings": ["V₃Si is taken to have no magnetic order, and so has no spin here, whether or not r²SCAN would give it a moment.", "Nothing tests how far the two crystals would react in time, or whether this interface could be grown. Other faces, endings or oxygen contents can give very different values."], "caution": "Some of these results are doubtful; see the notes after them.", "substrate": {"formula": "Cs2TeCl6", "space_group": "Fm-3m", "lattice_lengths_A": [10.383, 10.383, 10.383], "face": "(100)", "cells_in_the_ending": 1, "outer_planes_before_relaxing": "CsCl, TeCl₄ at 2.6 Å (the cut goes through a plane of Cs₂Cl₂, and leaves it partly filled, with CsCl)", "on_the_relaxed_bare_face": "each element's outermost atom lies at a depth of 0.0 Å for Cl, 0.4 Å for Cs and 2.6 Å for Te", "hse06_gap_eV": 3.19, "r2scan_rvv10_gap_without_spin_orbit_coupling_eV": 2.78, "spin_orbit_coupling_included": true, "bare_ionisation_energy_eV": 5.62, "bare_electron_affinity_eV": 2.44}, "film": {"formula": "V3Si", "space_group": "Pm-3n", "lattice_lengths_A": [4.673, 4.673, 4.673], "face": "(100)", "cells_in_the_ending": 1, "outer_planes_before_relaxing": "V₂Si, V at 1.2 Å, V₂Si at 2.3 Å", "on_the_relaxed_bare_face": "each element's outermost atom lies at a depth of 0.0 Å for Si and 0.1 Å for V", "note": "The lattice lengths are the unstrained crystal's, and the bare levels the strained film's.", "bare_work_function_eV": 4.25}, "fit": "5 cells of V₃Si(100) on 2 of Cs₂TeCl₆(100), with [02-1] along [001], in 107.8 Å² and 172 atoms; the film is strained by −0.6% and −0.6% in the plane and +0.6% along its normal", "values": {"electron_barrier_eV": 1.45, "hole_barrier_eV": 1.74, "work_of_separation_J_per_m2": 0.56, "shortest_distance_across_A": 2.34, "interface_dipole_eV": 0.36}, "standard_errors": {}, "definitions": {"electron_barrier_eV": "The substrate's conduction edge less the Fermi level.", "hole_barrier_eV": "The Fermi level less the substrate's valence edge.", "work_of_separation_J_per_m2": "The energy to part the interface into two relaxed slabs, with the film still strained.", "shortest_distance_across_A": "The shortest distance between an atom of the substrate and one of the film.", "interface_dipole_eV": "How far joining raises the film's levels against the substrate's, from where a common vacuum level puts them."}, "search": ["the learned potential PET-MAD, with D3's dispersion, relaxed 32 placings of 2 pairs of endings, and has a work of separation of 0.65 J/m² for this one", "Cs₂TeCl₆ ends, before relaxing and in one cell of its face, in CsCl, TeCl₄ at 2.6 Å (the cut goes through a plane of Cs₂Cl₂, and leaves it partly filled, with CsCl)", "V₃Si ends, before relaxing and in one cell of its face, in V₂Si, V at 1.2 Å, V₂Si at 2.3 Å"], "other_endings": [], "bonding": "shortest distance across 2.34 Å (V–Cl, the film's atom first); contacts within 1.17 times their covalent radii and 0.7 Å of both atoms' shortest: V–Cl 3.7 per nm² at 2.34–2.47 Å, V–Cs 3.7 per nm² at 3.59–4.33 Å, Si–Cs 1.9 per nm² at 3.75–4.11 Å", "structure": {"cell_A": [[7.342, 7.342, 0.0], [-7.342, 7.342, 0.0], [0.0, 0.0, 48.0]], "symbols": "Cs Cl Te Cl Cl Cl Cl Cl Cs Cs Cl Te Cl Cl Cl Cl Cl Cs Cs Cl Te Cl Cl Cl Cl Cl Cs Cs Cl Te Cl Cl Cl Cl Cl Cs Cs Cl Te Cl Cl Cl Cl Cl Cs Cs Cl Te Cl Cl Cl Cl Cl Cs Cs Cl Te Cl Cl Cl Cl Cl Cs Cs Cl Te Cl Cl Cl Cl Cl Cs V V V Si V V V Si V V V Si V V V Si V V V Si V V V Si V V V Si V V V Si V V V Si V V V Si V V V Si V V V Si V V V Si V V V Si V V V Si V V V Si V V V Si V V V Si V V V Si V V V Si V V V Si V V V Si V V V Si V V V Si V V V Si", "substrate_atoms": 72, "positions_from_the_learned_potential_A": [[-3.67, 7.34, 7.35], [3.66, 3.67, 7.0], [-3.67, 11.01, 9.59], [1.88, 5.48, 9.65], [-1.88, 9.19, 9.65], [-5.47, 9.2, 9.65], [5.47, 5.49, 9.65], [-3.67, 11.01, 12.14], [0.0, 3.67, 12.21], [-3.67, 7.34, 12.28], [-0.0, 14.68, 12.29], [0.0, 0.0, 14.85], [-1.8, 9.14, 14.85], [1.8, 5.54, 14.85], [5.54, 5.54, 14.85], [1.8, 1.8, 14.85], [0.0, 14.68, 17.4], [-3.67, 7.34, 17.45], [0.0, 3.67, 17.45], [3.67, 3.67, 17.49], [3.67, 3.67, 20.04], [1.87, 5.47, 20.04], [-1.87, 9.21, 20.04], [1.87, 1.87, 20.04], [-1.87, 12.82, 20.04], [3.66, 3.66, 22.64], [0.01, 3.67, 22.53], [-3.64, 7.32, 22.59], [-7.33, 7.34, 22.75], [7.31, 7.34, 25.19], [-1.8, 9.08, 25.19], [1.82, 5.56, 25.29], [5.5, 5.58, 25.0], [-5.54, 9.08, 25.08], [6.18, 7.31, 28.45], [0.08, 3.41, 27.46], [3.67, 7.34, 7.35], [3.66, 11.01, 7.0], [-3.67, 3.67, 9.59], [-5.47, 5.48, 9.65], [5.47, 9.19, 9.65], [1.87, 9.2, 9.65], [-1.87, 5.49, 9.65], [-3.67, 3.67, 12.14], [0.0, 11.01, 12.21], [3.67, 7.34, 12.28], [-0.0, 7.34, 12.29], [-0.0, 7.34, 14.85], [5.54, 9.14, 14.85], [1.8, 12.88, 14.85], [-1.8, 5.54, 14.85], [1.8, 9.14, 14.85], [-0.0, 7.34, 17.4], [3.67, 7.34, 17.45], [0.0, 11.01, 17.45], [3.67, 11.01, 17.49], [3.67, 11.01, 20.04], [1.87, 12.82, 20.04], [5.47, 9.21, 20.04], [1.87, 9.21, 20.04], [-1.87, 5.47, 20.04], [-3.66, 3.68, 22.64], [-0.01, 10.97, 22.5], [3.64, 7.35, 22.55], [-0.02, 7.25, 22.95], [0.03, 7.34, 25.4], [5.55, 9.13, 25.05], [1.76, 12.89, 25.08], [-1.73, 5.53, 25.35], [1.77, 9.14, 25.11], [1.07, 8.05, 28.55], [-0.12, 11.13, 27.28], [-5.55, 5.89, 41.0], [-0.07, 11.45, 39.86], [-0.77, 13.54, 39.85], [2.52, 11.03, 39.89], [-5.56, 5.89, 38.84], [1.41, 10.66, 37.56], [-0.78, 9.93, 37.57], [-0.42, 12.5, 37.54], [-5.56, 5.89, 36.39], [-0.05, 11.39, 35.23], [-0.79, 13.6, 35.24], [2.52, 11.03, 35.24], [-5.57, 5.89, 34.05], [1.41, 10.66, 32.93], [-0.77, 9.93, 32.94], [-0.43, 12.51, 32.94], [-5.61, 5.9, 31.64], [-0.05, 11.38, 30.77], [-0.78, 13.61, 30.64], [2.5, 11.06, 30.63], [0.32, 2.95, 41.0], [5.8, 8.52, 39.86], [-2.24, 3.26, 39.85], [-6.29, 8.09, 39.89], [0.32, 2.95, 38.84], [-0.05, 0.38, 37.56], [5.09, 6.99, 37.57], [-1.89, 2.22, 37.54], [0.31, 2.95, 36.39], [5.82, 8.46, 35.23], [-2.26, 3.32, 35.23], [-6.3, 8.09, 35.25], [0.3, 2.95, 34.05], [-0.06, 0.39, 32.94], [5.09, 7.0, 32.94], [-1.9, 2.21, 32.91], [0.26, 2.94, 31.63], [5.81, 8.47, 30.62], [-2.29, 3.37, 30.75], [-6.24, 8.12, 30.71], [-2.61, 11.76, 41.0], [-4.48, 9.99, 39.86], [2.17, 4.73, 39.85], [-1.88, 9.56, 39.89], [-2.62, 11.76, 38.84], [-2.99, 9.19, 37.56], [-5.19, 8.46, 37.57], [2.52, 3.69, 37.54], [-2.62, 11.76, 36.39], [-4.45, 9.92, 35.24], [2.15, 4.79, 35.25], [-1.89, 9.56, 35.24], [-2.61, 11.76, 34.06], [-2.99, 9.19, 32.92], [-5.18, 8.47, 32.96], [2.52, 3.68, 32.97], [-2.58, 11.77, 31.64], [-4.5, 10.05, 30.7], [2.2, 4.64, 30.67], [-1.89, 9.56, 30.64], [3.26, 8.82, 41.0], [1.4, 7.05, 39.86], [0.7, 9.14, 39.85], [3.99, 6.62, 39.89], [3.25, 8.83, 38.84], [2.88, 6.26, 37.56], [0.69, 5.52, 37.57], [1.05, 8.09, 37.54], [3.25, 8.83, 36.39], [1.41, 6.99, 35.23], [0.69, 9.19, 35.23], [3.98, 6.63, 35.25], [3.25, 8.83, 34.04], [2.88, 6.23, 32.96], [0.69, 5.51, 32.93], [1.07, 8.08, 32.89], [3.28, 8.83, 31.62], [1.43, 6.94, 30.63], [0.69, 9.17, 30.63], [3.95, 6.59, 30.72], [-1.15, 7.35, 41.0], [-3.01, 5.58, 39.86], [-3.7, 7.67, 39.85], [-0.42, 5.15, 39.89], [-1.15, 7.36, 38.84], [-1.52, 4.79, 37.56], [-3.72, 4.05, 37.57], [-3.36, 6.62, 37.54], [-1.15, 7.36, 36.39], [-2.99, 5.52, 35.25], [-3.72, 7.73, 35.25], [-0.42, 5.16, 35.24], [-1.13, 7.36, 34.04], [-1.54, 4.8, 32.94], [-3.72, 4.07, 32.92], [-3.36, 6.63, 32.97], [-1.11, 7.37, 31.65], [-3.06, 5.72, 30.63], [-3.67, 7.58, 30.67], [-0.43, 5.16, 30.65]], "relaxed_positions_A": [[-3.67, 7.34, 7.35], [3.66, 3.67, 7.0], [-3.67, 11.01, 9.59], [1.88, 5.48, 9.65], [-1.88, 9.19, 9.65], [-5.47, 9.2, 9.65], [5.47, 5.49, 9.65], [-3.67, 11.01, 12.14], [0.0, 3.67, 12.21], [-3.67, 7.34, 12.28], [-0.0, 14.68, 12.29], [0.0, 0.0, 14.85], [-1.8, 9.14, 14.85], [1.8, 5.54, 14.85], [5.54, 5.54, 14.85], [1.8, 1.8, 14.85], [0.0, 14.68, 17.4], [-3.67, 7.34, 17.45], [0.0, 3.67, 17.45], [3.67, 3.67, 17.49], [3.67, 3.67, 20.04], [1.87, 5.47, 20.04], [-1.87, 9.21, 20.04], [1.87, 1.87, 20.04], [-1.87, 12.82, 20.04], [3.65, 3.67, 22.6], [-0.01, 3.91, 22.63], [-3.46, 7.33, 22.66], [-7.37, 7.36, 22.76], [7.29, 7.35, 25.12], [-1.92, 9.14, 25.36], [1.79, 5.6, 25.5], [5.52, 5.59, 24.99], [-5.59, 9.1, 25.03], [6.3, 7.34, 28.56], [0.05, 3.5, 27.43], [3.67, 7.34, 7.35], [3.66, 11.01, 7.0], [-3.67, 3.67, 9.59], [-5.47, 5.48, 9.65], [5.47, 9.19, 9.65], [1.87, 9.2, 9.65], [-1.87, 5.49, 9.65], [-3.67, 3.67, 12.14], [0.0, 11.01, 12.21], [3.67, 7.34, 12.28], [-0.0, 7.34, 12.29], [0.0, 7.34, 14.85], [5.54, 9.14, 14.85], [1.8, 12.88, 14.85], [-1.8, 5.54, 14.85], [1.8, 9.14, 14.85], [0.0, 7.34, 17.4], [3.67, 7.34, 17.45], [0.0, 11.01, 17.45], [3.67, 11.01, 17.49], [3.67, 11.01, 20.04], [1.87, 12.82, 20.04], [5.47, 9.21, 20.04], [1.87, 9.21, 20.04], [-1.87, 5.47, 20.04], [-3.68, 3.68, 22.6], [-0.02, 10.78, 22.59], [3.39, 7.35, 22.67], [-0.04, 7.33, 22.5], [-0.08, 7.35, 25.53], [5.54, 9.13, 25.02], [1.72, 12.92, 25.04], [-1.86, 5.5, 25.5], [1.71, 9.19, 25.29], [1.28, 8.09, 28.65], [-0.11, 11.12, 27.33], [-5.45, 5.89, 41.17], [0.03, 11.46, 40.03], [-0.67, 13.55, 40.02], [2.62, 11.04, 40.06], [-5.46, 5.9, 39.0], [1.51, 10.67, 37.73], [-0.69, 9.94, 37.73], [-0.32, 12.5, 37.71], [-5.46, 5.9, 36.56], [0.06, 11.41, 35.4], [-0.69, 13.6, 35.38], [2.62, 11.04, 35.39], [-5.46, 5.9, 34.22], [1.51, 10.67, 33.05], [-0.69, 9.94, 33.05], [-0.32, 12.52, 33.09], [-5.47, 5.91, 31.71], [0.06, 11.39, 30.9], [-0.68, 13.62, 30.73], [2.61, 11.05, 30.74], [0.42, 2.96, 41.17], [5.9, 8.53, 40.03], [-2.14, 3.27, 40.02], [-6.19, 8.1, 40.06], [0.41, 2.96, 39.0], [0.04, 0.39, 37.73], [5.19, 7.0, 37.73], [-1.79, 2.23, 37.71], [0.41, 2.96, 36.56], [5.93, 8.48, 35.38], [-2.17, 3.33, 35.39], [-6.2, 8.1, 35.4], [0.4, 2.95, 34.23], [0.05, 0.4, 33.06], [5.19, 7.0, 33.07], [-1.79, 2.22, 33.08], [0.38, 2.94, 31.72], [5.91, 8.46, 30.73], [-2.19, 3.36, 30.89], [-6.13, 8.13, 30.81], [-2.52, 11.77, 41.17], [-4.38, 9.99, 40.03], [2.27, 4.74, 40.02], [-1.79, 9.57, 40.06], [-2.52, 11.77, 39.0], [-2.89, 9.2, 37.73], [-5.09, 8.47, 37.73], [2.62, 3.69, 37.71], [-2.52, 11.77, 36.56], [-4.35, 9.93, 35.41], [2.24, 4.8, 35.4], [-1.79, 9.57, 35.39], [-2.51, 11.78, 34.23], [-2.88, 9.2, 33.05], [-5.09, 8.46, 33.08], [2.62, 3.69, 33.14], [-2.49, 11.79, 31.73], [-4.39, 10.06, 30.83], [2.29, 4.7, 30.86], [-1.79, 9.58, 30.75], [3.36, 8.83, 41.17], [1.49, 7.06, 40.03], [0.8, 9.15, 40.02], [4.09, 6.63, 40.06], [3.35, 8.83, 39.0], [2.98, 6.26, 37.73], [0.78, 5.53, 37.73], [1.15, 8.1, 37.71], [3.35, 8.84, 36.56], [1.52, 7.0, 35.39], [0.77, 9.19, 35.38], [4.09, 6.64, 35.41], [3.35, 8.83, 34.21], [2.99, 6.26, 33.09], [0.78, 5.53, 33.07], [1.16, 8.1, 33.04], [3.37, 8.84, 31.75], [1.5, 7.01, 30.72], [0.8, 9.14, 30.69], [4.05, 6.62, 30.85], [-1.05, 7.36, 41.17], [-2.91, 5.59, 40.03], [-3.61, 7.68, 40.02], [-0.32, 5.16, 40.06], [-1.05, 7.37, 39.0], [-1.43, 4.8, 37.73], [-3.62, 4.06, 37.73], [-3.26, 6.63, 37.71], [-1.06, 7.37, 36.56], [-2.88, 5.54, 35.39], [-3.63, 7.73, 35.4], [-0.32, 5.17, 35.39], [-1.04, 7.37, 34.21], [-1.41, 4.79, 33.06], [-3.64, 4.06, 33.05], [-3.25, 6.62, 33.1], [-1.04, 7.37, 31.75], [-2.9, 5.58, 30.81], [-3.59, 7.72, 30.87], [-0.32, 5.16, 30.78]], "largest_force_eV_per_A": 0.066}, "notes_on_the_results": {"warnings": ["Cs₂TeCl₆'s bare levels, and so the dipole, are those of its partly filled plane, and may be far from a real surface's. So may the line-up, where the crystals hardly bond.", "The joined cell has rearranged, moving an atom of Cl in Cs₂TeCl₆ by 1.7 Å, and another search could end elsewhere.", "The crystals have begun to react or mix, and the values include that. These atoms have lost at least half of their shortest bonds to their own crystal, and are bonded to the other: 2 Cl of Cs₂TeCl₆ (from Te to V)."]}, "run_times": ["structure search with the learned potential PET-MAD and D3 (172 atoms): 804 s on 16 vCPUs (AMD EPYC).", "r²SCAN+rVV10 potentials and edges of a bulk crystal in our DFT code (9 atoms): 7 s on 16 vCPUs (AMD EPYC).", "HSE06 band edges of a bulk crystal in our DFT code (9 atoms): 10 s on 16 vCPUs (AMD EPYC).", "r²SCAN+rVV10 relaxation of a slab in our DFT code, 3 runs (72 to 172 atoms): 185 to 2,400 s each on 16 vCPUs (AMD EPYC, Intel Xeon).", "r²SCAN+rVV10 single point of a slab in our DFT code (172 atoms): 473 s on 60 vCPUs (AMD EPYC).", "r²SCAN+rVV10 single point of a slab in our DFT code, 2 runs (72 to 100 atoms): 62 to 135 s each on 16 vCPUs (AMD EPYC)."]}